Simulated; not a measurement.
{"formula": "Sc2NiSn2", "space_group": "C2/m", "property": "plasma frequency and Fermi velocity", "method": {"name": "r²SCAN", "program": "The DFT code and BoltzTraP2 26.3.1", "known_error": "In our tests on 28 metals, its plasma frequencies missed the measured ones by 13% in the median and were mostly too high, most of all in the magnets Fe and FeSn, at 1.7 and 2.6 times the measured."}, "notes": ["BoltzTraP2 interpolated the bands from 796 irreducible k-points. The sums over the Fermi surface are at 300 K, without spin–orbit coupling. The plasma frequency is Drude's, unscreened. All electrons are taken to have one mean free path λ, which isn't calculated. Correlations that make electrons heavier are left out."], "values": {"plasma_frequency_eV": 2.6, "rms_fermi_velocity_1e5_m_per_s": 2.65, "resistivity_times_mean_free_path_1e-16_ohm_m2": 21.7, "lowest_plasma_frequency_eV": 2.2, "highest_plasma_frequency_eV": 2.86, "resistivity_times_mean_free_path_along_best_axis_1e-16_ohm_m2": 19.2, "resistivity_times_mean_free_path_along_worst_axis_1e-16_ohm_m2": 27.0}, "structure": {"cell": {"a": 10.362, "b": 4.235, "c": 10.354, "beta": 116.04}, "sites": [["Sc", "4i", -0.0002, 0, 0.1691], ["Sc", "4i", 0.1784, 0, 0.6207], ["Ni", "4i", 0.2896, 0, 0.1716], ["Sn", "4i", 0.3407, 0, 0.9394], ["Sn", "4i", 0.4614, 0, 0.6188]], "relaxed_in": "r²SCAN", "starting_structure": "a guess, made by putting other elements into a known structure and scaling its cell"}, "ground_state": {"method": "r²SCAN", "program": "dft", "energy_above_hull_meV_per_atom": 43, "magnetic_order": "none"}, "notes_on_the_results": {"notes": ["The plasma frequency is 2.86 eV along b, 2.70 at 10° from [10−1] and 2.20 at 11° from [101], with a root mean square of 2.60. On their own k-mesh, these sums have 0.75 states per eV and atom at the Fermi level.", "The resistivity times λ is 19.2 × 10⁻¹⁶ Ω m² along b, 20.3 at 3° from [10−1] and 27.0 at 3° from [101], with a harmonic mean of 21.7."]}, "run_times": {"this_property": ["r²SCAN single point with band energies, 5 runs (10 atoms, 240 k-points): from 14 s (bands at 128 k-points) to 34 s (bands at 796 k-points) on 16 vCPUs (AMD EPYC), summing to 1.9 min.", "BoltzTraP2, band interpolation and Boltzmann transport, 3 runs (10 atoms, 7 bands): from 3 s (128 irreducible k-points) to 4 s (796 irreducible k-points) on 4 vCPUs (Intel Xeon), summing to 10 s.", "Together these used 30 vCPU-minutes."]}}